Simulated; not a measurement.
{"series": "Core-level shifts of the host's atoms around a guest on a site of Si next to an interstitial H in orthorhombic Si₂N₂O", "what_changes": "the guest and the charge, and with them at times the shape or the kind of site", "about": "These values are gathered from the members' own records, and the series may have further members that aren't given here. A pair of members is compared in the methods that have both. The methods disagree on it if two put it in opposite orders, each by more than any stated margin, and it's otherwise too close to tell if one is within that margin. Signs are counted likewise. A percentage is null where the mean size is within the margin. Agreement between methods doesn't show that they're right.", "quantities": [{"quantity": "the N 1s shift of any N that is bonded to H, or else of the defect's own N, or else of the one whose bonds it changes most, or if our count of bonds finds none, of the one within 5.5 Å that has the largest initial-state shift, against its own site in the perfect crystal (or, if it's on none, the mean of the sites), in eV", "methods_and_checks": ["Each is a ΔSCF shift in VASP, with a whole core hole, on r²SCAN's structure in a cell of 160 sites, and is positive for a higher binding energy. A small v is a vacancy. This method missed its lab check: r²SCAN's shifts of hosts' atoms were a mean 56% off those measured for the same bonds at surfaces, at interfaces and in films, mostly too large at charged defects and too small at neutral ones, and its shifts of guests were 89% off. That of Si–H in silicon had the wrong sign, and no metal's line was checked."], "members": [{"member": "Al_Si–H_i(0)", "note": "The N is on or near a site of its own, 1.0 Å from the nearest part of the defect, and has 1 H at 1.03 Å, 2 Si at 1.78 to 1.79 Å and 1 Al at 1.96 Å.", "r²SCAN": 1.81, "HSE06": 1.82, "PBEsol": 1.69}, {"member": "B_Si–H_i(0)", "note": "The N is on or near a site of its own, 1.5 Å from the nearest part of the defect, and has 1 B at 1.49 Å and 2 Si at 1.74 to 1.75 Å.", "r²SCAN": 0.12, "HSE06": 0.13, "PBEsol": 0.12}, {"member": "P_Si–H_i(-2)", "note": "The N is on or near a site of its own, 1.1 Å from the nearest part of the defect, and has 1 H at 1.08 Å and 2 Si at 1.68 to 1.69 Å.", "r²SCAN": -1.9, "HSE06": -1.92, "PBEsol": -1.88}, {"member": "P_Si–H_i(0)", "note": "The N is on or near a site of its own, 1.7 Å from the nearest part of the defect, and has 1 P at 1.69 Å and 2 Si at 1.73 to 1.76 Å. Another N's initial-state shift in r²SCAN is the other way, -0.20 eV against this one's +0.43.", "r²SCAN": 0.29, "HSE06": 0.28, "PBEsol": 0.25}], "agreement": {"margin": 0.1, "all methods": {"on_each_member's_sign": {"agree": 4, "disagree": 0}, "on_each_pair's_order": {"agree": 6, "disagree": 0}}, "HSE06 against r²SCAN": {"on_each_member's_sign": {"agree": 4, "disagree": 0}, "on_each_pair's_order": {"agree": 6, "disagree": 0}, "mean_difference": -0.0025, "mean_absolute_difference_as_percent_of_the_mean_size": 1.2, "mean_absolute_difference_in_changes_between_members_as_percent_of_their_mean_size": 1.0}, "PBEsol against r²SCAN": {"on_each_member's_sign": {"agree": 4, "disagree": 0}, "on_each_pair's_order": {"agree": 6, "disagree": 0}, "mean_difference": -0.035, "mean_absolute_difference_as_percent_of_the_mean_size": 4.4, "mean_absolute_difference_in_changes_between_members_as_percent_of_their_mean_size": 4.1}}}, {"quantity": "the O 1s shift of any O that is bonded to H, or else of the defect's own O, or else of the one whose bonds it changes most, or if our count of bonds finds none, of the one within 5.5 Å that has the largest initial-state shift, against its own site in the perfect crystal (or, if it's on none, the mean of the sites), in eV", "methods_and_checks": ["Each is a ΔSCF shift in VASP, with a whole core hole, on r²SCAN's structure in a cell of 160 sites, and is positive for a higher binding energy. A small v is a vacancy. This method missed its lab check: r²SCAN's shifts of hosts' atoms were a mean 56% off those measured for the same bonds at surfaces, at interfaces and in films, mostly too large at charged defects and too small at neutral ones, and its shifts of guests were 89% off. That of Si–H in silicon had the wrong sign, and no metal's line was checked."], "members": [{"member": "Al_Si–H_i(0)", "note": "The O is on or near a site of its own, 1.7 Å from the nearest part of the defect, and has 1 Si at 1.59 Å and 1 Al at 1.70 Å. Another O's initial-state shift in r²SCAN is the other way, +0.49 eV against this one's -0.93.", "r²SCAN": -0.94, "HSE06": -0.95, "PBEsol": -0.91}, {"member": "B_Si–H_i(0)", "note": "The O is on or near a site of its own, 1.0 Å from the nearest part of the defect, and has 1 H at 0.96 Å and 1 Si at 1.64 Å.", "r²SCAN": 0.54, "HSE06": 0.55, "PBEsol": 0.47}, {"member": "P_Si–H_i(-2)", "note": "The O is on or near a site of its own, 1.6 Å from the nearest part of the defect, and has 1 Si at 1.55 Å.", "r²SCAN": -4.52, "HSE06": -4.57, "PBEsol": -4.35}, {"member": "P_Si–H_i(0)", "note": "The O is on or near a site of its own, 1.6 Å from the nearest part of the defect, and has 1 P at 1.61 Å and 1 Si at 1.65 Å.", "r²SCAN": 0.15, "HSE06": 0.17, "PBEsol": 0.16}], "agreement": {"margin": 0.1, "all methods": {"on_each_member's_sign": {"agree": 4, "disagree": 0}, "on_each_pair's_order": {"agree": 6, "disagree": 0}}, "HSE06 against r²SCAN": {"on_each_member's_sign": {"agree": 4, "disagree": 0}, "on_each_pair's_order": {"agree": 6, "disagree": 0}, "mean_difference": -0.0075, "mean_absolute_difference_as_percent_of_the_mean_size": 1.5, "mean_absolute_difference_in_changes_between_members_as_percent_of_their_mean_size": 1.4}, "PBEsol against r²SCAN": {"on_each_member's_sign": {"agree": 4, "disagree": 0}, "on_each_pair's_order": {"agree": 6, "disagree": 0}, "mean_difference": 0.035, "mean_absolute_difference_as_percent_of_the_mean_size": 4.6, "mean_absolute_difference_in_changes_between_members_as_percent_of_their_mean_size": 4.5}}}]}